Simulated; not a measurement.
{"formula": "SrV2O2F8", "space_group": "C2/m", "property": "Bader charges", "method": {"name": "r²SCAN+rVV10, with Bader's analysis of the density", "program": "our DFT code", "known_error": "In our tests on over 100 crystals, our DFT code's and VASP's mean charges of an element differed by 0.01 e in the median, and by about 0.3 e at most, in perchlorates, where our DFT code's match a calculation with all the electrons."}, "notes": ["Sites are numbered by element in the order of the structure's list, and are given only where an element's atoms differ by 0.05 e or more.", "A Bader charge is not an oxidation state: in a salt it's usually smaller, and in an alloy it also counts how the atoms share the space.", "Our own script averages the atoms' charges, and gives any maximum of the density on a bond between two like atoms of a non-metal or metalloid to those atoms.", "The remaining notes are on the crystal's structure and ground state.", "In our tests on thirteen oxides of pentavalent V, the gap in r²SCAN was from 13% narrower than the measured one to 30% wider, and more often wider."], "structure": {"cell": {"a": 7.466, "b": 7.638, "c": 7.207, "beta": 116.1}, "sites": [["Sr", "2a", 0, 0, 0], ["V", "4i", 0.3461, 0, 0.7369], ["O", "4i", 0.3223, 0, 0.5116], ["F", "4i", 0.0954, 0, 0.7103], ["F", "4i", 0.3801, 0, 0.0963], ["F", "8j", 0.1433, 0.2683, 0.2048]], "relaxed_in": "r²SCAN+rVV10", "starting_structure": "a guess, made by putting other elements into another crystal's structure, and relaxing or resizing it with learned potentials"}, "values": {"mean_charges_e": {"Sr": 1.78, "V": 2.44, "O": -0.63, "F": -0.67}, "charges_of_unlike_sites_e": {"F1": -0.65, "F2": -0.71, "F3": -0.67}, "mean_basin_volumes_Å3": {"Sr": 16.6, "V": 6.5, "O": 16.9, "F": 14.6}}, "ground_state": {"method": "r²SCAN+rVV10", "program": "our DFT code", "energy_above_hull_meV_per_atom": 0, "magnetic_order": "none"}, "notes_on_the_results": {"notes": ["The basins leave out 2% of the cell, where the density is under 0.001 electrons per bohr³."]}, "run_times": {"this_property": ["Our DFT code, r²SCAN+rVV10 single point with Bader charges (13 atoms, 243 k-points): 10 s on 16 vCPUs (AMD EPYC)."]}}